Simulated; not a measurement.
{"material": "Fm-3m NbN(100) on F-43m BeS(100)", "family": "metals on semiconductors and insulators", "design": {"substrate": "BeS", "film": "NbN", "fit": 1}, "method": "One abrupt interface between two stoichiometric slabs in vacuum, at 0 K, with the film strained to the substrate. Indices are on the axes of each space group's standard setting. Each crystal was relaxed beforehand in r²SCAN+rVV10 in VASP. The learned potential PET-MAD ranked its faces and endings, and with D3 chose the arrangement, and but for magnetic metals and some other magnets set the film's thinning and inner displacements and each slab's far face, which DFT holds as they are. r²SCAN+rVV10 in our DFT code (PAW, 480 eV, dipole correction) relaxed up to 6 Å on each side of the interface, and the same atoms of each slab alone, for up to three pairs of endings. The values are those of the pair with the highest work of separation less the cost of its two cuts, which is the potential's less what the bare slabs gain in DFT. Band edges are those of the unstrained bulk crystals in HSE06, plus any spin–orbit shift from r²SCAN in VASP, lined up by the atoms' potentials in each slab's middle, and followed to the interface along any field there.", "check_against_measurements": {"summary": "The barriers were compared with published measurements on 249 pairs, whatever face was measured and with a pair's two barriers related by its measured gap, and were 0.45 eV off for electrons and 0.53 for holes (root mean square), with the largest misses on wide gaps. Their differences between two substrates under one metal beat predicting none, though for electrons only narrowly without the gaps of over 5 eV, but those between two metals on one substrate didn't: they were 0.44 eV off against 0.38, though 70% of those measured at 0.2 eV or more had the right sign. The works were compared with those of 62 pairs, mostly from liquid drops on ceramics or glass and then raised by 28% (the median by which the solid metals' calculated surface energies exceed their liquids' measured surface tensions), and were 0.76 J/m² too high on average, most of all on nitrides, SiC and diamond, and their differences were worse than predicting none (1.04 against 0.54 J/m²). The dipole is unchecked. Where two metals' barriers were calculated to differ by 0.65 eV or more, the measured difference was typically a third of that, so a ranking of metals is the calculation's, and may not hold in real contacts. The 25 electron barriers that were calculated at 0.6 eV or less, with 1.5 eV or more for holes, were 0.5 eV too low on average. About a fifth of the library was added after this comparison: most of its magnets, ordered alloys and semimetals, every crystal of over 24 atoms, and those with Pr, Nd or a noble gas. Eleven electron barriers with those metals, seven of them Cr's, were then 0.77 eV off, or 0.43 without Cr on BN, which was 2.2 eV too low. Three more were stopped unfinished.", "properties": {"electron barrier": {"bar": "missed, with an error in a change of substrate of 0.63 eV, against a bar of 0.40 and 1.31 for predicting no change", "least_change_taken_as_resolved": "0.65 eV"}, "hole barrier": {"bar": "missed, with an error in a change of substrate of 0.80 eV, against a bar of 0.40 and 1.71 for predicting no change", "least_change_taken_as_resolved": "0.8 eV"}}, "failed": {"a barrier's change between two metals on one substrate": "an error of 0.44 eV, against a bar of 0.40 and 0.38 for predicting no change", "work of separation": "an error in a change of 1.04 J/m², against a bar of 0.45 and 0.54 for predicting no change"}}, "known_limit": "Against measurements of liquid metals on crystals with a gap, this method's works of separation did worse than predicting no change. They are those of ideal, clean faces, and can be many times the measured ones, above all on diamond, SiC and nitrides. Our DFT code often warns that a k-mesh, which is shifted off Γ, lacks the crystal's symmetry. For 107 bulk crystals with that warning, the HSE06 gaps were within 0.1 eV of VASP's. Its effect on the slabs is untested.", "warnings": ["Nothing tests how far the two crystals would react in time, or whether this interface could be grown. Other faces, endings or oxygen contents can give very different values."], "caution": "Some of these results are doubtful; see the notes after them.", "substrate": {"formula": "BeS", "space_group": "F-43m", "lattice_lengths_A": [4.865, 4.865, 4.865], "face": "(100)", "cells_in_the_ending": 2, "outer_planes_before_relaxing": "Be, S₂ at 1.2 Å, Be₂ at 2.4 Å", "on_the_relaxed_bare_face": "each element's outermost atom lies at a depth of 0.0 Å for Be and 0.2 Å for S", "hse06_gap_eV": 4.08, "r2scan_rvv10_gap_without_spin_orbit_coupling_eV": 3.53, "spin_orbit_coupling_included": false, "bare_ionisation_energy_eV": 6.62, "bare_electron_affinity_eV": 2.54}, "film": {"formula": "NbN", "space_group": "Fm-3m", "lattice_lengths_A": [4.404, 4.404, 4.404], "face": "(100)", "cells_in_the_ending": 1, "outer_planes_before_relaxing": "NbN, NbN at 2.2 Å", "on_the_relaxed_bare_face": "each element's outermost atom lies at a depth of 0.0 Å for N and 0.3 Å for Nb", "note": "The lattice lengths are the unstrained crystal's, and the bare levels the strained film's.", "bare_work_function_eV": 3.19}, "fit": "5 cells of NbN(100) on 4 of BeS(100), with [031] along [01-1], in 47.3 Å² and 124 atoms; the film is strained by −1.2% and −1.2% in the plane and +0.7% along its normal", "values": {"electron_barrier_eV": 1.6, "hole_barrier_eV": 2.48, "work_of_separation_J_per_m2": 1.46, "shortest_distance_across_A": 1.61, "interface_dipole_eV": -0.94}, "standard_errors": {}, "definitions": {"electron_barrier_eV": "The substrate's conduction edge less the Fermi level.", "hole_barrier_eV": "The Fermi level less the substrate's valence edge.", "work_of_separation_J_per_m2": "The energy to part the interface into two relaxed slabs, with the film still strained.", "shortest_distance_across_A": "The shortest distance between an atom of the substrate and one of the film.", "interface_dipole_eV": "How far joining raises the film's levels against the substrate's, from where a common vacuum level puts them."}, "search": ["the learned potential PET-MAD, with D3's dispersion, relaxed 32 placings of 2 pairs of endings, and has a work of separation of 1.52 J/m² for this one", "BeS(100) is made neutral by a partly filled outer plane, and ends, before relaxing and in 2 cells of its face, in Be, S₂ at 1.2 Å, Be₂ at 2.4 Å", "NbN ends, before relaxing and in one cell of its face, in NbN, NbN at 2.2 Å"], "other_endings": ["in the same DFT with BeS ending in S, Be₂ at 1.2 Å, S₂ at 2.4 Å, which ranks 0.94 J/m² behind: electron barrier 0.58 eV, hole barrier 3.50 eV, dipole −1.94 eV and work of separation 0.61 J/m², with a bare ionisation energy of 8.63 eV for BeS and Nb–S nearest across (its joined cell's furthest atom, of Be, moved 0.48 Å)"], "bonding": "shortest distance across 1.61 Å (N–Be, the film's atom first); contacts within 1.17 times their covalent radii and 0.7 Å of both atoms' shortest: N–Be 4.2 per nm² at 1.61–1.67 Å, Nb–S 8.5 per nm² at 2.76–2.89 Å", "structure": {"cell_A": [[0.0, 6.88, 0.0], [-6.88, 0.0, 0.0], [0.0, 0.0, 44.8]], "symbols": "Be S S Be Be S S Be Be S S Be Be S S Be Be S S Be Be S S Be Be S S Be Be S S Be Be S S Be Be S S Be Be S S Be Be S S Be Be S S Be Be S S Be Be S S Be Be S S Be Nb N Nb N Nb N Nb N Nb N Nb N Nb N Nb N Nb N Nb N Nb N Nb N Nb N Nb N Nb N Nb N Nb N Nb N Nb N Nb N Nb N Nb N Nb N Nb N Nb N Nb N Nb N Nb N Nb N Nb N", "substrate_atoms": 64, "positions_from_the_learned_potential_A": [[-3.44, 3.44, 6.86], [-6.88, 5.02, 7.02], [-0.0, 1.86, 7.02], [-1.72, 5.16, 8.28], [-1.72, 1.72, 8.28], [-1.73, 3.44, 9.5], [-5.15, 3.44, 9.5], [-3.44, 3.44, 10.72], [-6.88, 3.44, 10.71], [-6.88, 5.16, 11.91], [-6.88, 1.72, 11.91], [-1.72, 5.16, 13.13], [-1.72, 1.72, 13.13], [-1.72, 3.44, 14.35], [-5.16, 3.44, 14.35], [-3.44, 3.44, 15.56], [-6.88, 3.44, 15.56], [-6.88, 5.16, 16.78], [-6.88, 1.72, 16.78], [-1.72, 5.16, 17.99], [-1.72, 1.72, 17.99], [-1.72, 3.44, 19.21], [-5.16, 3.44, 19.21], [-3.44, 3.46, 20.41], [-6.87, 3.45, 20.4], [-0.02, 5.16, 21.63], [-6.84, 1.73, 21.61], [-1.73, 5.01, 22.87], [-5.23, 5.28, 22.89], [-1.96, 3.17, 24.07], [-5.41, 3.6, 24.1], [-0.17, 2.58, 24.76], [-6.88, 0.0, 6.86], [-3.44, 1.58, 7.02], [-3.44, 5.3, 7.02], [-5.16, 1.72, 8.28], [-5.16, 5.16, 8.28], [-5.17, 6.88, 9.5], [-1.71, 6.88, 9.5], [-0.0, 6.88, 10.72], [-3.44, 0.0, 10.71], [-3.44, 1.72, 11.91], [-3.44, 5.16, 11.91], [-5.16, 1.72, 13.13], [-5.16, 5.16, 13.13], [-5.16, 6.88, 14.35], [-1.72, 6.88, 14.35], [-6.88, 6.88, 15.56], [-3.44, 6.88, 15.56], [-3.44, 1.72, 16.78], [-3.44, 5.16, 16.78], [-5.16, 1.72, 17.99], [-5.16, 5.16, 17.99], [-5.16, 6.88, 19.21], [-1.72, 6.88, 19.21], [-0.0, 6.88, 20.4], [-3.45, 6.86, 20.41], [-3.42, 1.72, 21.58], [-3.47, 5.16, 21.7], [-5.1, 1.88, 22.81], [-1.7, 1.59, 22.75], [-4.93, 0.27, 24.09], [-1.39, 6.72, 24.03], [-3.09, 0.34, 24.92], [-4.07, 3.3, 37.66], [-6.13, 3.99, 37.94], [-6.14, 3.99, 35.73], [-4.08, 3.3, 35.52], [-4.08, 3.31, 33.35], [-6.14, 3.99, 33.35], [-6.37, 3.87, 31.25], [-4.24, 3.24, 31.1], [-4.21, 3.26, 28.83], [-6.32, 3.92, 29.0], [-6.12, 3.92, 26.79], [-4.19, 3.13, 26.69], [-1.31, 4.68, 37.66], [-3.38, 5.37, 37.94], [-3.39, 5.37, 35.73], [-1.33, 4.68, 35.52], [-1.33, 4.68, 33.35], [-3.39, 5.37, 33.35], [-3.58, 5.39, 31.25], [-1.54, 4.64, 31.07], [-1.51, 4.59, 28.79], [-3.56, 5.35, 29.01], [-3.56, 5.19, 26.87], [-1.43, 4.67, 26.64], [-2.69, 0.55, 37.66], [-4.75, 1.24, 37.94], [-4.77, 1.24, 35.73], [-2.7, 0.55, 35.52], [-2.7, 0.55, 33.35], [-4.77, 1.24, 33.35], [-4.95, 1.12, 31.24], [-2.88, 0.54, 31.01], [-2.8, 0.51, 28.71], [-4.89, 1.2, 28.97], [-5.05, 1.05, 26.73], [-2.92, 0.47, 26.53], [-6.82, 1.93, 37.66], [-2.0, 2.61, 37.94], [-2.01, 2.62, 35.73], [-6.83, 1.93, 35.52], [-6.83, 1.93, 33.35], [-2.02, 2.62, 33.35], [-2.1, 2.54, 31.25], [-0.08, 1.82, 30.96], [-0.11, 1.83, 28.63], [-2.15, 2.54, 28.99], [-2.17, 2.7, 26.73], [-0.12, 1.92, 26.29], [-5.44, 6.05, 37.66], [-0.63, 6.74, 37.94], [-0.64, 6.74, 35.73], [-5.46, 6.05, 35.52], [-5.46, 6.06, 33.35], [-0.64, 6.75, 33.35], [-0.84, 6.7, 31.25], [-5.68, 5.94, 31.06], [-5.64, 6.04, 28.78], [-0.8, 6.65, 28.98], [-0.8, 6.68, 26.71], [-5.61, 5.91, 26.62]], "relaxed_positions_A": [[-3.44, 3.44, 6.86], [-6.88, 5.02, 7.02], [-0.0, 1.86, 7.02], [-1.72, 5.16, 8.28], [-1.72, 1.72, 8.28], [-1.73, 3.44, 9.5], [-5.15, 3.44, 9.5], [-3.44, 3.44, 10.72], [-6.88, 3.44, 10.71], [-6.88, 5.16, 11.91], [-6.88, 1.72, 11.91], [-1.72, 5.16, 13.13], [-1.72, 1.72, 13.13], [-1.72, 3.44, 14.35], [-5.16, 3.44, 14.35], [-3.44, 3.44, 15.56], [-6.88, 3.44, 15.56], [-6.88, 5.16, 16.78], [-6.88, 1.72, 16.78], [-1.72, 5.16, 17.99], [-1.72, 1.72, 17.99], [-1.72, 3.44, 19.21], [-5.16, 3.44, 19.21], [-3.44, 3.45, 20.43], [-6.87, 3.45, 20.42], [-0.02, 5.16, 21.64], [-6.85, 1.72, 21.62], [-1.72, 5.04, 22.9], [-5.23, 5.26, 22.92], [-1.93, 3.22, 24.1], [-5.35, 3.57, 24.12], [-0.15, 2.66, 24.82], [-6.88, 0.0, 6.86], [-3.44, 1.58, 7.02], [-3.44, 5.3, 7.02], [-5.16, 1.72, 8.28], [-5.16, 5.16, 8.28], [-5.17, 6.88, 9.5], [-1.71, 6.88, 9.5], [-0.0, 6.88, 10.72], [-3.44, 0.0, 10.71], [-3.44, 1.72, 11.91], [-3.44, 5.16, 11.91], [-5.16, 1.72, 13.13], [-5.16, 5.16, 13.13], [-5.16, 6.88, 14.35], [-1.72, 6.88, 14.35], [-6.88, 6.88, 15.56], [-3.44, 6.88, 15.56], [-3.44, 1.72, 16.78], [-3.44, 5.16, 16.78], [-5.16, 1.72, 17.99], [-5.16, 5.16, 17.99], [-5.16, 6.88, 19.21], [-1.72, 6.88, 19.21], [-0.0, 6.88, 20.42], [-3.45, 6.86, 20.43], [-3.43, 1.72, 21.6], [-3.47, 5.16, 21.7], [-5.11, 1.83, 22.86], [-1.71, 1.61, 22.8], [-4.99, 0.22, 24.14], [-1.44, 6.75, 24.06], [-3.13, 0.34, 24.97], [-4.2, 3.28, 37.69], [-6.27, 3.97, 37.97], [-6.28, 3.97, 35.76], [-4.22, 3.28, 35.56], [-4.22, 3.28, 33.39], [-6.28, 3.97, 33.39], [-6.4, 3.84, 31.24], [-4.18, 3.29, 31.21], [-4.16, 3.34, 28.94], [-6.32, 3.95, 29.03], [-6.05, 3.95, 26.9], [-4.16, 3.13, 26.73], [-1.45, 4.65, 37.69], [-3.52, 5.34, 37.97], [-3.53, 5.34, 35.76], [-1.46, 4.65, 35.56], [-1.47, 4.66, 33.39], [-3.53, 5.35, 33.39], [-3.6, 5.49, 31.27], [-1.53, 4.76, 31.17], [-1.57, 4.6, 28.88], [-3.52, 5.47, 29.08], [-3.49, 5.19, 26.96], [-1.34, 4.68, 26.75], [-2.83, 0.53, 37.69], [-4.89, 1.21, 37.97], [-4.9, 1.22, 35.76], [-2.84, 0.53, 35.56], [-2.84, 0.53, 33.39], [-4.9, 1.22, 33.39], [-4.81, 1.04, 31.23], [-2.78, 0.65, 31.06], [-2.67, 0.55, 28.72], [-4.78, 1.24, 29.01], [-5.09, 1.09, 26.84], [-2.95, 0.5, 26.56], [-6.96, 1.9, 37.69], [-2.14, 2.59, 37.97], [-2.15, 2.59, 35.76], [-6.97, 1.9, 35.56], [-6.97, 1.91, 33.39], [-2.15, 2.59, 33.39], [-1.96, 2.65, 31.27], [0.04, 1.8, 31.0], [-0.01, 1.8, 28.72], [-2.08, 2.54, 29.0], [-2.18, 2.71, 26.8], [-0.12, 1.99, 26.35], [-5.58, 6.03, 37.69], [-0.76, 6.72, 37.97], [-0.78, 6.72, 35.76], [-5.59, 6.03, 35.56], [-5.59, 6.03, 33.39], [-0.78, 6.72, 33.39], [-0.84, 6.79, 31.25], [-5.73, 5.92, 31.18], [-5.56, 6.07, 28.94], [-0.73, 6.62, 29.03], [-0.81, 6.75, 26.79], [-5.57, 5.95, 26.79]], "largest_force_eV_per_A": 0.073}, "notes_on_the_results": {"warnings": ["BeS's bare levels, and so the dipole, are those of its partly filled plane, and may be far from a real surface's. So may the line-up, where the crystals hardly bond."]}, "run_times": ["structure search with the learned potential PET-MAD and D3 (124 atoms): 212 s on 16 vCPUs (AMD EPYC).", "r²SCAN+rVV10 potentials and edges of a bulk crystal in our DFT code (2 atoms): 4 s on 16 vCPUs (AMD EPYC).", "HSE06 band edges of a bulk crystal in our DFT code (2 atoms): 6 s on 16 vCPUs (AMD EPYC).", "r²SCAN+rVV10 relaxation of a slab in our DFT code, 6 runs (60 to 124 atoms): 37 to 453 s each on 16 vCPUs (AMD EPYC, Intel Xeon).", "r²SCAN+rVV10 single point of a slab in our DFT code, 5 runs (60 to 124 atoms): 38 to 431 s each on 16 vCPUs (AMD EPYC)."]}